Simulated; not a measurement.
{"formula": "Cs2MoO2F4", "space_group": "Cmc2_1", "property": "band gap", "method": {"name": "HSE06, without phonons or spin–orbit coupling, but for the values that name the coupling", "program": "dft"}, "notes": ["HSE06's band edges were sought on its k-mesh, at points where the ground state's bands lie at or near their edges, and where its own levels pointed to a narrower gap. So a place that symmetry doesn't fix is usually taken from those bands, and is only rough.", "Coordinates of k are in the reciprocal axes of the conventional cell."], "values": {"band_gap_eV": 5.27, "gap_type": "indirect, but nearly direct", "valence_top_at": "zone-boundary point k = (0, 0, 0.5)", "conduction_bottom_at": "zone-boundary point k = (0.5, 0.5, 0)", "least_direct_gap_eV": 5.28, "least_direct_gap_at": "near k = (0, 1, 0.41)", "band_gap_with_spin_orbit_eV": 5.26}, "structure": {"cell": {"a": 6.25, "b": 14.85, "c": 7.375}, "sites": [["Cs", "4a", 0, 0.0487, 0], ["Cs", "4a", 0, 0.2729, 0.4956], ["Mo", "4a", 0, 0.386, 0.9814], ["O", "8b", 0.2144, 0.3821, 0.835], ["F", "4a", 0, 0.2558, 0.0235], ["F", "4a", 0, 0.4873, 0.5218], ["F", "8b", 0.2118, 0.3829, 0.1938]], "relaxed_in": "r²SCAN", "starting_structure": "a guess, made by putting other elements into another crystal's structure, and relaxing or resizing it with learned potentials"}, "ground_state": {"method": "r²SCAN", "program": "dft", "energy_above_hull_meV_per_atom": 0, "band_gap_eV": 4.02, "magnetic_order": "none"}, "notes_on_the_results": {"notes": ["The gap with spin–orbit coupling is HSE06's, less the 0.01 eV that the coupling takes from the gap in r²SCAN on this structure."], "on_the_method": {"known_error": "In our tests on 35 oxides of early transition metals to which it gave over 4 eV, HSE06's gap was always wider than the measured one, mostly an edge of absorption, by 1.0 eV on average."}}, "run_times": {"this_property": ["HSE06 single point with band energies (18 atoms, 3×3×3 k-mesh, bands at 7 k-points): 15 s on 16 vCPUs (AMD EPYC).", "r²SCAN+SOC single point with band energies (18 atoms, 36 k-points, with a search for the band edges over many further k-points): 99 s on 16 vCPUs (Intel Xeon).", "Together these used 30 vCPU-minutes.", "Of these, the runs added for a study of the band edges with spin–orbit coupling (methods run: r²SCAN+SOC) used 26 vCPU-minutes.", "A calculation may also rest on runs that weren't added for it."]}}